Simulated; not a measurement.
{"series": "Single impacts of Ar at 25 eV on α-cristobalite SiO₂(101), along the normal, aimed at point 1 of an evenly scattered sequence", "what_changes": "the surface's ending or coverage, and with it the atoms at the aim", "about": "These values are gathered from the members' own records, and the series may have further members that aren't given here. A pair of members is compared in the methods that have both. The methods disagree on it if two put it in opposite orders, each by more than any stated margin, and it's otherwise too close to tell if one is within that margin. Signs are counted likewise. A percentage is null where the mean size is within the margin. Agreement between methods doesn't show that they're right.", "quantities": [{"quantity": "the share of its energy that the projectile takes away, in %", "methods_and_checks": ["Each value is from one trajectory of a neutral atom into a slab at rest, by Born–Oppenheimer dynamics in VASP in the functional that is named. It hasn't been checked against measurements. The periodic cells are small, which can change what leaves and the damage. Such cells were tested against much larger ones with Ar, on a learned potential. Where either cell lost an atom off its top, both lost as many in about 70%. The counts of broken bonds differed by 28% of their mean. Bonds are judged by distance."], "members": [{"member": "α-cristobalite SiO₂(101) with 2.4 OSiMe₃ and 2.4 OH per nm²", "note": "In r²SCAN: The Ar is reflected, and keeps 1.12 eV (4.5% of its energy). Nothing else leaves within 445 fs. Once relaxed, atoms of the slab that have moved by over 1 Å: 2 Si, 9 C and 29 H (the deepest began 1.2 Å beneath the host's top), of which 9 took a like atom's place (8 with no change of bonds, as when a group turns). The furthest move is 5.49 Å. Bonds between its remaining atoms that are broken: none. New ones: none. Its own record lists a doubt.", "r²SCAN": 4.5}, {"member": "α-cristobalite SiO₂(101) with 4.9 Cl per nm²", "note": "In r²SCAN: The Ar is still trapped at the end, and once relaxed lies 2.2 Å beneath the host's top, 2.64 Å from the nearest O. Nothing leaves within 237 fs. Once relaxed, the slab's remaining atoms are within 0.7 Å of their places, and no bond between them is broken or new.", "r²SCAN": 0.0}, {"member": "α-cristobalite SiO₂(101) with 4.9 F per nm²", "note": "In r²SCAN: The Ar is reflected, and keeps 2.76 eV (11.0% of its energy). Nothing else leaves within 240 fs. Once relaxed, atoms of the slab that have moved by over 1 Å: 1 O and 1 F (the deepest began 1.0 Å beneath the host's top). The furthest move is 2.42 Å. Bonds between its remaining atoms that are broken: 1 Si–O. New ones: 1 Si–F (1.66 Å).", "r²SCAN": 11.0}, {"member": "α-cristobalite SiO₂(101) with 4.9 OCH₃ per nm²", "note": "In r²SCAN: The Ar is still trapped at the end, and once relaxed lies 3.5 Å beneath the host's top, 2.58 Å from the nearest O. Nothing leaves within 312 fs. Once relaxed, atoms of the slab that have moved by over 1 Å: 11 H (the deepest began 0.5 Å above the host's top), of which 9 took a like atom's place (9 with no change of bonds, as when a group turns). The furthest move is 2.20 Å. Bonds between its remaining atoms that are broken: none. New ones: none. Its own record lists a doubt.", "r²SCAN": 0.0}, {"member": "α-cristobalite SiO₂(101) with 4.9 Si–H per nm²", "note": "In r²SCAN: The Ar is reflected, and keeps 1.95 eV (7.8% of its energy). Knocked clear, but too slow to get away: H. Once relaxed, the slab's remaining atoms are within 0.4 Å of their places, and no bond between them is broken or new. Its own record lists a doubt.", "r²SCAN": 7.8}, {"member": "α-cristobalite SiO₂(101) with 4.9 single silanols per nm²", "note": "In r²SCAN: The Ar is still trapped at the end, and once relaxed lies 3.3 Å beneath the host's top, 2.59 Å from the nearest O. Nothing leaves within 236 fs. Once relaxed, atoms of the slab that have moved by over 1 Å: 3 H (the deepest began 0.1 Å above the host's top). The furthest move is 2.09 Å. Bonds between its remaining atoms that are broken: none. New ones: none. Its own record lists a doubt.", "r²SCAN": 0.0}, {"member": "α-cristobalite SiO₂(101) with 4.9 single silanols per nm², after adding 2.5 HCl per nm²", "note": "It's left out, since the projectile would probably have been hit again, had it not been taken out of the cell. In r²SCAN: Nothing else leaves within 584 fs. Its own record lists a doubt."}, {"member": "α-cristobalite SiO₂(101) with 4.9 single silanols per nm², after adding 2.5 HF per nm²", "note": "In r²SCAN: The Ar is reflected, and keeps 2.13 eV (8.5% of its energy). Nothing else leaves within 244 fs. No bond is left broken or new.", "r²SCAN": 8.5}, {"member": "α-cristobalite SiO₂(101) with 4.9 single silanols per nm², after adding 4.9 HCl per nm²", "note": "In r²SCAN: The Ar is reflected, and keeps 2.81 eV (11.2% of its energy). Nothing else leaves within 549 fs. Once relaxed, the slab's remaining atoms are within 0.5 Å of their places, and no bond between them is broken or new. Its own record lists a doubt.", "r²SCAN": 11.2}]}, {"quantity": "the projectile's greatest depth beneath the top layer of Si atoms, in Å", "methods_and_checks": ["Each value is from one trajectory of a neutral atom into a slab at rest, by Born–Oppenheimer dynamics in VASP in the functional that is named. It hasn't been checked against measurements. That layer's height is the one above which the slab at rest has about one such atom per 30 Å²."], "members": [{"member": "α-cristobalite SiO₂(101) with 2.4 OSiMe₃ and 2.4 OH per nm²", "note": "Its highest Si, which is bonded to 3 C and 1 O, lies 3.0 Å above that layer, and its highest atom of any kind 5.3 Å. Its own record lists a doubt.", "r²SCAN": -0.05}, {"member": "α-cristobalite SiO₂(101) with 4.9 Cl per nm²", "note": "Its highest Si, which is bonded to 1 Cl and 3 O, lies 0.5 Å above that layer, and its highest atom of any kind 2.4 Å.", "r²SCAN": 2.5}, {"member": "α-cristobalite SiO₂(101) with 4.9 F per nm²", "note": "Its highest Si, which is bonded to 3 O and 1 F, lies 0.5 Å above that layer, and its highest atom of any kind 1.9 Å.", "r²SCAN": -1.09}, {"member": "α-cristobalite SiO₂(101) with 4.9 OCH₃ per nm²", "note": "Its highest Si, which is bonded to 4 O, lies 0.5 Å above that layer, and its highest atom of any kind 3.8 Å. Its own record lists a doubt.", "r²SCAN": 2.84}, {"member": "α-cristobalite SiO₂(101) with 4.9 Si–H per nm²", "note": "Its highest Si, which is bonded to 3 O and 1 H, lies 0.5 Å above that layer, and its highest atom of any kind 1.8 Å. Its own record lists a doubt.", "r²SCAN": -0.14}, {"member": "α-cristobalite SiO₂(101) with 4.9 single silanols per nm²", "note": "Its highest Si, which is bonded to 4 O, lies 0.3 Å above that layer, and its highest atom of any kind 1.9 Å. Its own record lists a doubt.", "r²SCAN": 2.37}, {"member": "α-cristobalite SiO₂(101) with 4.9 single silanols per nm², after adding 2.5 HCl per nm²", "note": "Its highest Si, which is bonded to 4 O, lies 0.5 Å above that layer, and its highest atom of any kind 5.1 Å. Its own record lists a doubt.", "r²SCAN": -0.48}, {"member": "α-cristobalite SiO₂(101) with 4.9 single silanols per nm², after adding 2.5 HF per nm²", "note": "Its highest Si, which is bonded to 3 O and 1 F, lies 0.4 Å above that layer, and its highest atom of any kind 2.9 Å.", "r²SCAN": -0.77}, {"member": "α-cristobalite SiO₂(101) with 4.9 single silanols per nm², after adding 4.9 HCl per nm²", "note": "Its highest Si, which is bonded to 4 O, lies 0.5 Å above that layer, and its highest atom of any kind 4.3 Å. Its own record lists a doubt.", "r²SCAN": -0.31}]}, {"quantity": "the greatest kinetic energy of any of the slab's atoms, in eV", "methods_and_checks": ["Each value is from one trajectory of a neutral atom into a slab at rest, by Born–Oppenheimer dynamics in VASP in the functional that is named. It hasn't been checked against measurements."], "members": [{"member": "α-cristobalite SiO₂(101) with 2.4 OSiMe₃ and 2.4 OH per nm²", "note": "Its own record lists a doubt.", "r²SCAN": 5.06}, {"member": "α-cristobalite SiO₂(101) with 4.9 Cl per nm²", "r²SCAN": 6.13}, {"member": "α-cristobalite SiO₂(101) with 4.9 F per nm²", "r²SCAN": 7.38}, {"member": "α-cristobalite SiO₂(101) with 4.9 OCH₃ per nm²", "note": "Its own record lists a doubt.", "r²SCAN": 2.23}, {"member": "α-cristobalite SiO₂(101) with 4.9 Si–H per nm²", "note": "Its own record lists a doubt.", "r²SCAN": 4.7}, {"member": "α-cristobalite SiO₂(101) with 4.9 single silanols per nm²", "note": "Its own record lists a doubt.", "r²SCAN": 5.22}, {"member": "α-cristobalite SiO₂(101) with 4.9 single silanols per nm², after adding 2.5 HCl per nm²", "note": "Its own record lists a doubt.", "r²SCAN": 4.8}, {"member": "α-cristobalite SiO₂(101) with 4.9 single silanols per nm², after adding 2.5 HF per nm²", "r²SCAN": 4.36}, {"member": "α-cristobalite SiO₂(101) with 4.9 single silanols per nm², after adding 4.9 HCl per nm²", "note": "Its own record lists a doubt.", "r²SCAN": 2.59}]}, {"quantity": "the potential energy at the step with the greatest force on the projectile, in eV", "methods_and_checks": ["Single points in VASP on structures from one r²SCAN trajectory for each member, counted from the slab at rest and the projectile far away. All the methods share those structures, and what an impact leaves is partly chance, so their agreement doesn't make a jump between members a trend. No such energy has been checked against a measurement."], "members": [{"member": "α-cristobalite SiO₂(101) with 2.4 OSiMe₃ and 2.4 OH per nm²", "note": "Its own record lists a doubt.", "r²SCAN": 13.89, "r²SCAN+rVV10": 13.65, "PBEsol": 13.03, "RPBE": 14.63, "HSE06": 13.93}, {"member": "α-cristobalite SiO₂(101) with 4.9 Cl per nm²", "r²SCAN": 7.01, "r²SCAN+rVV10": 6.89, "PBEsol": 6.42, "RPBE": 7.31}, {"member": "α-cristobalite SiO₂(101) with 4.9 F per nm²", "r²SCAN": 8.96, "r²SCAN+rVV10": 8.86, "PBEsol": 8.62, "RPBE": 9.36}, {"member": "α-cristobalite SiO₂(101) with 4.9 OCH₃ per nm²", "note": "Its own record lists a doubt.", "r²SCAN": 12.81, "r²SCAN+rVV10": 12.51, "PBEsol": 11.73, "RPBE": 13.27}, {"member": "α-cristobalite SiO₂(101) with 4.9 Si–H per nm²", "note": "Its own record lists a doubt.", "r²SCAN": 13.52, "r²SCAN+rVV10": 13.29, "PBEsol": 12.76, "RPBE": 13.83}, {"member": "α-cristobalite SiO₂(101) with 4.9 single silanols per nm²", "note": "Its own record lists a doubt.", "r²SCAN": 5.25, "r²SCAN+rVV10": 5.12, "PBEsol": 4.88, "RPBE": 5.71}, {"member": "α-cristobalite SiO₂(101) with 4.9 single silanols per nm², after adding 2.5 HCl per nm²", "note": "Its own record lists a doubt.", "r²SCAN": 13.55, "r²SCAN+rVV10": 13.35, "PBEsol": 12.79, "RPBE": 14.22}, {"member": "α-cristobalite SiO₂(101) with 4.9 single silanols per nm², after adding 2.5 HF per nm²", "r²SCAN": 13.12, "r²SCAN+rVV10": 12.94, "PBEsol": 12.53, "RPBE": 14.04}, {"member": "α-cristobalite SiO₂(101) with 4.9 single silanols per nm², after adding 4.9 HCl per nm²", "note": "Its own record lists a doubt.", "r²SCAN": 14.03, "r²SCAN+rVV10": 13.82, "PBEsol": 13.27, "RPBE": 14.83}], "agreement": {"margin": 0.2, "all methods": {"on_each_member's_sign": {"agree": 9, "disagree": 0}, "on_each_pair's_order": {"agree": 32, "disagree": 1, "too_close_to_tell": 3}}, "r²SCAN+rVV10 against r²SCAN": {"on_each_member's_sign": {"agree": 9, "disagree": 0}, "on_each_pair's_order": {"agree": 34, "disagree": 0, "too_close_to_tell": 2}, "mean_difference": -0.19, "mean_absolute_difference_as_percent_of_the_mean_size": 1.7, "mean_absolute_difference_in_changes_between_members_as_percent_of_their_mean_size": 2.1}, "PBEsol against r²SCAN": {"on_each_member's_sign": {"agree": 9, "disagree": 0}, "on_each_pair's_order": {"agree": 34, "disagree": 0, "too_close_to_tell": 2}, "mean_difference": -0.679, "mean_absolute_difference_as_percent_of_the_mean_size": 6.0, "mean_absolute_difference_in_changes_between_members_as_percent_of_their_mean_size": 7.5}, "RPBE against r²SCAN": {"on_each_member's_sign": {"agree": 9, "disagree": 0}, "on_each_pair's_order": {"agree": 32, "disagree": 1, "too_close_to_tell": 3}, "mean_difference": 0.562, "mean_absolute_difference_as_percent_of_the_mean_size": 5.0, "mean_absolute_difference_in_changes_between_members_as_percent_of_their_mean_size": 7.4}}}, {"quantity": "the lasting energy of the relaxed slab and of all that left it, in eV", "methods_and_checks": ["Single points in VASP on structures from one r²SCAN trajectory for each member, counted from the slab at rest and the projectile far away. All the methods share those structures, and what an impact leaves is partly chance, so their agreement doesn't make a jump between members a trend. No such energy has been checked against a measurement. The periodic cells are small, which can change what leaves and the damage. Such cells were tested against much larger ones with Ar, on a learned potential. Where either cell lost an atom off its top, both lost as many in about 70%. The counts of broken bonds differed by 28% of their mean. Bonds are judged by distance."], "members": [{"member": "α-cristobalite SiO₂(101) with 2.4 OSiMe₃ and 2.4 OH per nm²", "note": "Its own record lists a doubt.", "r²SCAN": 0.28, "r²SCAN+rVV10": 0.25, "PBEsol": 0.28, "RPBE": 0.42}, {"member": "α-cristobalite SiO₂(101) with 4.9 Cl per nm²", "r²SCAN": 1.78, "r²SCAN+rVV10": 1.58, "PBEsol": 1.71, "RPBE": 2.59}, {"member": "α-cristobalite SiO₂(101) with 4.9 F per nm²", "r²SCAN": 3.29, "r²SCAN+rVV10": 3.25, "PBEsol": 3.04, "RPBE": 3.18}, {"member": "α-cristobalite SiO₂(101) with 4.9 OCH₃ per nm²", "note": "Its own record lists a doubt.", "r²SCAN": 2.21, "r²SCAN+rVV10": 2.03, "PBEsol": 2.08, "RPBE": 3.0}, {"member": "α-cristobalite SiO₂(101) with 4.9 Si–H per nm²", "note": "It's left out, since something that couldn't get away along the normal was taken out. Its own record lists a doubt."}, {"member": "α-cristobalite SiO₂(101) with 4.9 single silanols per nm²", "note": "Its own record lists a doubt.", "r²SCAN": 2.17, "r²SCAN+rVV10": 2.02, "PBEsol": 2.21, "RPBE": 2.98}, {"member": "α-cristobalite SiO₂(101) with 4.9 single silanols per nm², after adding 2.5 HCl per nm²", "note": "Its own record lists a doubt.", "r²SCAN": 1.09, "r²SCAN+rVV10": 1.26, "PBEsol": 1.43, "RPBE": 0.52}, {"member": "α-cristobalite SiO₂(101) with 4.9 single silanols per nm², after adding 2.5 HF per nm²", "note": "No bond is left broken or new."}, {"member": "α-cristobalite SiO₂(101) with 4.9 single silanols per nm², after adding 4.9 HCl per nm²", "note": "Its own record lists a doubt.", "r²SCAN": 0.02, "r²SCAN+rVV10": 0.04, "PBEsol": 0.05, "RPBE": 0.08}], "agreement": {"margin": 0.3, "all methods": {"on_each_member's_sign": {"agree": 5, "disagree": 0, "too_close_to_tell": 2}, "on_each_pair's_order": {"agree": 15, "disagree": 0, "too_close_to_tell": 6}}, "r²SCAN+rVV10 against r²SCAN": {"on_each_member's_sign": {"agree": 5, "disagree": 0, "too_close_to_tell": 2}, "on_each_pair's_order": {"agree": 19, "disagree": 0, "too_close_to_tell": 2}, "mean_difference": -0.0586, "mean_absolute_difference_as_percent_of_the_mean_size": 7.3, "mean_absolute_difference_in_changes_between_members_as_percent_of_their_mean_size": 11.1}, "PBEsol against r²SCAN": {"on_each_member's_sign": {"agree": 5, "disagree": 0, "too_close_to_tell": 2}, "on_each_pair's_order": {"agree": 18, "disagree": 0, "too_close_to_tell": 3}, "mean_difference": -0.00571, "mean_absolute_difference_as_percent_of_the_mean_size": 7.9, "mean_absolute_difference_in_changes_between_members_as_percent_of_their_mean_size": 15.0}, "RPBE against r²SCAN": {"on_each_member's_sign": {"agree": 5, "disagree": 0, "too_close_to_tell": 2}, "on_each_pair's_order": {"agree": 16, "disagree": 0, "too_close_to_tell": 5}, "mean_difference": 0.276, "mean_absolute_difference_as_percent_of_the_mean_size": 30.4, "mean_absolute_difference_in_changes_between_members_as_percent_of_their_mean_size": 45.5}}}]}